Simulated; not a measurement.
{"material": "Fm-3m LuN(100) on P-3m1 La₂O₃(0001)", "family": "junctions of semiconductors and insulators", "design": {"substrate": "La2O3", "film": "LuN", "fit": 1}, "method": "One abrupt interface between two stoichiometric slabs in vacuum, at 0 K, with the film strained to the substrate. Indices are on the axes of each space group's standard setting. Each crystal was relaxed beforehand in r²SCAN+rVV10 in VASP. The learned potential PET-MAD ranked its faces and endings, and with D3 chose the arrangement, and but for magnetic metals and some other magnets set the film's thinning and inner displacements and each slab's far face, which DFT holds as they are. r²SCAN+rVV10 in our DFT code (PAW, 480 eV, dipole correction) relaxed up to 6 Å on each side of the interface, and the same atoms of each slab alone, for up to three pairs of endings. The values are those of the pair with the highest work of separation less the cost of its two cuts, which is the potential's less what the bare slabs gain in DFT. Band edges are those of the unstrained bulk crystals in HSE06, plus any spin–orbit shift from r²SCAN in VASP, lined up by the atoms' potentials in each slab's middle, and followed to the interface along any field there.", "check_against_measurements": {"summary": "The valence offsets were compared with published measurements on 103 pairs, whatever face was measured, and the conduction offsets on 40, many of them derived from measured gaps. They were 0.91 and 0.93 eV off (root mean square). Half of the valence offsets were within 0.38 eV, but 19 missed by over 1 eV, and the worst by 3.9 eV. Sorted afterwards, those with a face that is said to be made neutral by a partly filled plane, or with a warning of a field, did no better than predicting no change, and those with a gap of over 6 eV were about 1.2 eV off. The work and the dipole are unchecked. About a fifth of the library was added after this comparison: most of its magnets, ordered alloys and semimetals, every crystal of over 24 atoms, and those with Pr, Nd or a noble gas.", "properties": {"valence offset": {"bar": "missed, with a mean error in a change of 0.92 eV, against a bar of 0.35 and 1.76 for predicting no change", "least_change_taken_as_resolved": "0.95 eV"}, "conduction offset": {"bar": "missed, with a mean error in a change of 0.70 eV, against a bar of 0.35 and 1.42 for predicting no change", "least_change_taken_as_resolved": "0.95 eV"}}}, "known_limit": "Where our DFT code holds a lanthanide's 4f shell in the core, it uses pslibrary's PAW files with an added f projector. That projector was set by agreement with VASP, so a repeat in VASP isn't wholly independent.", "warnings": ["The 4f electrons of Lu are held in the core, as for a trivalent atom, by pslibrary's PAW files with an added f projector that was set by agreement with VASP.", "Nothing tests how far the two crystals would react in time, or whether this interface could be grown. Other faces, endings or oxygen contents can give very different values."], "substrate": {"formula": "La2O3", "space_group": "P-3m1", "lattice_lengths_A": [3.924, 3.924, 6.077], "face": "(0001)", "cells_in_the_ending": 1, "outer_planes_before_relaxing": "O, La at 0.7 Å, O at 2.1 Å", "on_the_relaxed_bare_face": "each element's outermost atom lies at a depth of 0.0 Å for O and 0.6 Å for La", "hse06_gap_eV": 5.27, "r2scan_rvv10_gap_without_spin_orbit_coupling_eV": 4.18, "spin_orbit_coupling_included": true, "bare_ionisation_energy_eV": 6.37, "bare_electron_affinity_eV": 1.09}, "film": {"formula": "LuN", "space_group": "Fm-3m", "lattice_lengths_A": [4.716, 4.716, 4.716], "face": "(100)", "cells_in_the_ending": 1, "outer_planes_before_relaxing": "LuN, LuN at 2.4 Å", "on_the_relaxed_bare_face": "each element's outermost atom lies at a depth of 0.0 Å for Lu and 0.0 Å for N", "note": "The lattice lengths are the unstrained crystal's, and the bare levels the strained film's.", "hse06_gap_eV": 1.06, "r2scan_rvv10_gap_without_spin_orbit_coupling_eV": 0.58, "spin_orbit_coupling_included": true, "bare_ionisation_energy_eV": 4.0, "bare_electron_affinity_eV": 2.94}, "fit": "6 cells of LuN(100) on 5 of La₂O₃(0001), with [01-1] along [1-100], in 66.7 Å² and 195 atoms; the film is strained by +1.9% and −1.9% in the plane and +0.2% along its normal", "values": {"valence_offset_eV": 2.83, "conduction_offset_eV": -1.38, "work_of_separation_J_per_m2": 1.35, "shortest_distance_across_A": 2.24, "interface_dipole_eV": 0.46, "alignment": "straddling (type I), with the lower conduction edge in LuN and the higher valence edge in LuN"}, "standard_errors": {}, "definitions": {"valence_offset_eV": "The film's valence edge less the substrate's.", "conduction_offset_eV": "The film's conduction edge less the substrate's.", "work_of_separation_J_per_m2": "The energy to part the interface into two relaxed slabs, with the film still strained.", "shortest_distance_across_A": "The shortest distance between an atom of the substrate and one of the film.", "interface_dipole_eV": "How far joining raises the film's levels against the substrate's, from where a common vacuum level puts them."}, "search": ["the learned potential PET-MAD, with D3's dispersion, relaxed 32 placings, and has a work of separation of 1.64 J/m² for this one", "La₂O₃ ends, before relaxing and in one cell of its face, in O, La at 0.7 Å, O at 2.1 Å", "LuN ends, before relaxing and in one cell of its face, in LuN, LuN at 2.4 Å"], "other_endings": [], "bonding": "shortest distance across 2.24 Å (Lu–O, the film's atom first); contacts within 1.17 times their covalent radii and 0.7 Å of both atoms' shortest: Lu–O 7.5 per nm² at 2.24–2.46 Å, N–La 6.0 per nm² at 2.85–2.97 Å, Lu–La 1.5 per nm² at 3.37 Å", "structure": {"cell_A": [[0.0, 6.797, 0.0], [-9.81, -3.398, 0.0], [0.0, 0.0, 53.76]], "symbols": "O La O La O O La O La O O La O La O O La O La O O La O La O O La O La O O La O La O O La O La O O La O La O O La O La O O La O La O O La O La O O La O La O O La O La O O La O La O Lu N Lu N Lu N Lu N Lu N Lu N Lu N Lu N Lu N Lu N Lu N Lu N Lu N Lu N Lu N Lu N Lu N Lu N Lu N Lu N Lu N Lu N Lu N Lu N Lu N Lu N Lu N Lu N Lu N Lu N Lu N Lu N Lu N Lu N Lu N Lu N Lu N Lu N Lu N Lu N Lu N Lu N Lu N Lu N Lu N Lu N Lu N Lu N Lu N Lu N Lu N Lu N Lu N Lu N Lu N Lu N Lu N Lu N Lu N Lu N", "substrate_atoms": 75, "positions_from_the_learned_potential_A": [[-7.85, 2.26, 6.91], [-5.89, 1.13, 7.53], [-7.85, 0.01, 9.07], [-7.85, 2.26, 10.56], [-5.88, 1.13, 11.24], [-7.85, 2.27, 13.0], [-5.89, 1.13, 13.66], [-7.85, 0.0, 15.15], [-7.85, 2.27, 16.64], [-5.89, 1.13, 17.3], [-7.84, 2.28, 19.09], [-5.9, 1.16, 19.73], [-7.98, 0.02, 21.25], [-8.05, 2.29, 22.77], [-6.24, 1.09, 23.52], [-3.93, 2.26, 6.91], [-1.96, 1.13, 7.53], [-3.92, 0.01, 9.07], [-3.93, 2.26, 10.56], [-1.96, 1.13, 11.24], [-3.92, 2.27, 13.0], [-1.96, 1.13, 13.66], [-3.92, 0.0, 15.15], [-3.92, 2.27, 16.64], [-1.96, 1.13, 17.3], [-3.92, 2.22, 19.04], [-1.96, 1.16, 19.73], [-3.92, 0.11, 21.48], [-3.92, 2.34, 22.7], [-1.6, 1.09, 23.51], [-5.89, -1.14, 6.91], [-3.93, 4.53, 7.53], [-5.88, 3.4, 9.07], [-5.89, -1.13, 10.56], [-3.92, 4.53, 11.24], [-5.89, -1.13, 13.0], [-3.92, 4.53, 13.66], [-5.89, 3.4, 15.15], [-5.89, -1.13, 16.64], [-3.92, 4.53, 17.3], [-5.88, -1.13, 19.14], [-3.92, 4.47, 19.72], [-5.66, 3.27, 21.26], [-5.79, -1.03, 22.85], [-3.91, 4.5, 23.5], [-0.0, 2.26, 6.91], [-7.85, -2.27, 7.53], [-9.81, -3.39, 9.07], [-0.0, 2.26, 10.56], [-7.85, -2.26, 11.24], [-0.0, 2.27, 13.0], [-7.85, -2.27, 13.66], [0.0, 0.0, 15.15], [-0.0, 2.27, 16.64], [-7.85, -2.27, 17.3], [-0.0, 2.28, 19.09], [-7.85, -2.25, 19.71], [-9.68, 3.42, 21.26], [-9.6, -1.11, 22.77], [-7.61, -2.32, 23.44], [-1.96, 5.66, 6.91], [-0.0, 4.53, 7.53], [-1.96, 3.4, 9.07], [-1.96, 5.66, 10.56], [-9.81, 1.13, 11.24], [-1.96, 5.66, 13.0], [-0.0, 4.53, 13.66], [-1.96, 3.4, 15.15], [-1.96, 5.66, 16.64], [-0.0, 4.53, 17.3], [-1.97, 5.67, 19.14], [-9.81, 1.15, 19.72], [-2.17, 3.27, 21.25], [-2.05, 5.77, 22.85], [-0.22, 4.47, 23.44], [-5.55, -0.79, 46.85], [-7.18, 0.91, 46.85], [-3.91, 4.31, 44.55], [-5.55, -0.79, 44.57], [-5.55, -0.79, 42.21], [-7.18, -2.49, 42.21], [-3.91, 4.31, 39.85], [-5.55, -0.79, 39.85], [-5.55, -0.79, 37.49], [-3.91, 4.31, 37.49], [-3.91, 4.31, 35.13], [-5.55, -0.79, 35.13], [-5.55, -0.79, 32.76], [-3.91, 4.31, 32.76], [-3.91, 4.31, 30.4], [-5.55, -0.79, 30.4], [-5.56, -0.81, 28.06], [-3.91, 4.33, 28.1], [-3.91, 4.3, 25.72], [-5.55, -0.81, 25.73], [-5.55, 2.61, 46.85], [-7.18, 4.31, 46.85], [-3.91, 0.91, 44.55], [-5.55, 2.61, 44.57], [-5.55, 2.61, 42.21], [-7.18, 0.91, 42.21], [-3.91, 0.91, 39.85], [-5.55, 2.61, 39.85], [-5.55, 2.61, 37.49], [-3.91, 0.91, 37.49], [-3.91, 0.91, 35.13], [-5.55, 2.61, 35.13], [-5.55, 2.61, 32.76], [-3.91, 0.91, 32.76], [-3.91, 0.91, 30.4], [-5.55, 2.61, 30.4], [-5.56, 2.63, 28.07], [-3.91, 0.9, 28.05], [-3.91, 0.92, 25.85], [-5.5, 2.63, 25.83], [-8.82, -0.79, 46.85], [-0.64, 4.31, 46.85], [-7.18, 4.31, 44.55], [-8.82, -0.79, 44.57], [-8.82, -0.79, 42.21], [-0.64, 0.91, 42.21], [-7.18, -2.49, 39.85], [-8.82, -0.79, 39.85], [-8.82, -0.79, 37.49], [-7.18, -2.49, 37.49], [-7.18, -2.49, 35.13], [-8.82, -0.79, 35.13], [-8.82, -0.79, 32.76], [-7.18, -2.49, 32.76], [-7.18, -2.49, 30.4], [-8.82, -0.79, 30.4], [-8.82, -0.79, 28.03], [-7.19, -2.48, 28.06], [-7.23, -2.49, 25.68], [-8.86, -0.8, 25.71], [-8.82, 2.61, 46.85], [-0.64, 0.91, 46.85], [-7.18, 0.91, 44.55], [-8.82, 2.61, 44.57], [-8.82, 2.61, 42.21], [-0.64, 4.31, 42.21], [-7.18, 0.91, 39.85], [-8.82, 2.61, 39.85], [-8.82, 2.61, 37.49], [-7.18, 0.91, 37.49], [-7.18, 0.91, 35.13], [-8.82, 2.61, 35.13], [-8.82, 2.61, 32.76], [-7.18, 0.91, 32.76], [-7.18, 0.91, 30.4], [-8.82, 2.61, 30.4], [-8.81, 2.61, 28.03], [-7.18, 0.91, 28.04], [-7.09, 0.92, 25.69], [-8.77, 2.6, 25.71], [-2.28, 2.61, 46.85], [-3.91, 4.31, 46.85], [-0.64, 0.91, 44.55], [-2.28, 2.61, 44.57], [-2.28, 2.61, 42.21], [-3.91, 0.91, 42.21], [-0.64, 0.91, 39.85], [-2.28, 2.61, 39.85], [-2.28, 2.61, 37.49], [-0.64, 0.91, 37.49], [-0.64, 0.91, 35.13], [-2.28, 2.61, 35.13], [-2.28, 2.61, 32.76], [-0.64, 0.91, 32.76], [-0.64, 0.91, 30.4], [-2.28, 2.61, 30.4], [-2.27, 2.63, 28.07], [-0.65, 0.91, 28.04], [-0.73, 0.92, 25.7], [-2.33, 2.63, 25.83], [-2.28, 6.01, 46.85], [-3.91, 0.91, 46.85], [-0.64, 4.31, 44.55], [-2.28, -0.79, 44.57], [-2.28, -0.79, 42.21], [-3.91, 4.31, 42.21], [-0.64, 4.31, 39.85], [-2.28, -0.79, 39.85], [-2.28, -0.79, 37.49], [-0.64, 4.31, 37.49], [-0.64, 4.31, 35.13], [-2.28, -0.79, 35.13], [-2.28, -0.79, 32.76], [-0.64, 4.31, 32.76], [-0.64, 4.31, 30.4], [-2.28, -0.79, 30.4], [-2.26, 5.98, 28.06], [-0.63, 4.32, 28.06], [-0.6, 4.3, 25.67], [-2.27, 5.99, 25.74]], "relaxed_positions_A": [[-7.85, 2.26, 6.91], [-5.89, 1.13, 7.53], [-7.85, 0.01, 9.07], [-7.85, 2.26, 10.56], [-5.88, 1.13, 11.24], [-7.85, 2.27, 13.0], [-5.89, 1.13, 13.66], [-7.85, 0.0, 15.15], [-7.85, 2.27, 16.64], [-5.89, 1.13, 17.3], [-7.85, 2.27, 19.09], [-5.89, 1.16, 19.76], [-7.96, -0.0, 21.24], [-8.03, 2.3, 22.77], [-6.15, 1.13, 23.4], [-3.93, 2.26, 6.91], [-1.96, 1.13, 7.53], [-3.92, 0.01, 9.07], [-3.93, 2.26, 10.56], [-1.96, 1.13, 11.24], [-3.92, 2.27, 13.0], [-1.96, 1.13, 13.66], [-3.92, 0.0, 15.15], [-3.92, 2.27, 16.64], [-1.96, 1.13, 17.3], [-3.92, 2.23, 19.04], [-1.95, 1.16, 19.76], [-3.92, 0.12, 21.41], [-3.92, 2.32, 22.74], [-1.7, 1.13, 23.4], [-5.89, -1.14, 6.91], [-3.93, 4.53, 7.53], [-5.88, 3.4, 9.07], [-5.89, -1.13, 10.56], [-3.92, 4.53, 11.24], [-5.89, -1.13, 13.0], [-3.92, 4.53, 13.66], [-5.89, 3.4, 15.15], [-5.89, -1.13, 16.64], [-3.92, 4.53, 17.3], [-5.88, -1.12, 19.13], [-3.92, 4.47, 19.75], [-5.71, 3.31, 21.2], [-5.8, -1.03, 22.81], [-3.92, 4.5, 23.43], [-0.0, 2.26, 6.91], [-7.85, -2.27, 7.53], [-9.81, -3.39, 9.07], [-0.0, 2.26, 10.56], [-7.85, -2.26, 11.24], [0.0, 2.27, 13.0], [-7.85, -2.27, 13.66], [0.0, 0.0, 15.15], [0.0, 2.27, 16.64], [-7.85, -2.27, 17.3], [0.0, 2.27, 19.09], [-7.84, -2.26, 19.75], [-9.7, 3.4, 21.24], [-9.62, -1.1, 22.77], [-7.62, -2.32, 23.38], [-1.96, 5.66, 6.91], [-0.0, 4.53, 7.53], [-1.96, 3.4, 9.07], [-1.96, 5.66, 10.56], [-9.81, 1.13, 11.24], [-1.96, 5.66, 13.0], [0.0, 4.53, 13.66], [-1.96, 3.4, 15.15], [-1.96, 5.66, 16.64], [0.0, 4.53, 17.3], [-1.97, 5.67, 19.13], [-9.82, 1.14, 19.75], [-2.13, 3.31, 21.19], [-2.04, 5.77, 22.81], [-0.22, 4.48, 23.38], [-5.55, -0.78, 46.8], [-7.18, 0.92, 46.8], [-3.91, 4.32, 44.5], [-5.55, -0.78, 44.52], [-5.55, -0.78, 42.16], [-7.18, -2.48, 42.16], [-3.91, 4.32, 39.8], [-5.55, -0.78, 39.8], [-5.55, -0.78, 37.43], [-3.91, 4.32, 37.43], [-3.91, 4.32, 35.07], [-5.55, -0.78, 35.07], [-5.55, -0.78, 32.71], [-3.91, 4.32, 32.71], [-3.91, 4.32, 30.35], [-5.55, -0.78, 30.35], [-5.56, -0.81, 28.01], [-3.92, 4.34, 28.04], [-3.92, 4.31, 25.66], [-5.57, -0.81, 25.65], [-5.55, 2.62, 46.8], [-7.18, 4.32, 46.8], [-3.91, 0.92, 44.5], [-5.55, 2.62, 44.52], [-5.55, 2.62, 42.16], [-7.18, 0.92, 42.16], [-3.91, 0.92, 39.8], [-5.55, 2.62, 39.8], [-5.55, 2.62, 37.43], [-3.91, 0.92, 37.43], [-3.91, 0.92, 35.07], [-5.55, 2.62, 35.07], [-5.55, 2.62, 32.71], [-3.91, 0.92, 32.71], [-3.91, 0.92, 30.35], [-5.55, 2.62, 30.35], [-5.56, 2.65, 28.01], [-3.91, 0.9, 27.99], [-3.91, 0.94, 25.82], [-5.49, 2.63, 25.77], [-8.82, -0.78, 46.8], [-0.64, 4.32, 46.8], [-7.18, 4.32, 44.5], [-8.82, -0.78, 44.52], [-8.82, -0.78, 42.16], [-0.64, 0.92, 42.16], [-7.18, -2.48, 39.8], [-8.82, -0.78, 39.8], [-8.82, -0.78, 37.43], [-7.18, -2.48, 37.43], [-7.18, -2.48, 35.07], [-8.82, -0.78, 35.07], [-8.82, -0.78, 32.71], [-7.18, -2.48, 32.71], [-7.18, -2.48, 30.35], [-8.82, -0.78, 30.35], [-8.82, -0.78, 27.97], [-7.2, -2.47, 28.0], [-7.24, -2.48, 25.62], [-8.89, -0.81, 25.63], [-8.82, 2.62, 46.8], [-0.64, 0.92, 46.8], [-7.18, 0.92, 44.5], [-8.82, 2.62, 44.52], [-8.82, 2.62, 42.16], [-0.64, 4.32, 42.16], [-7.18, 0.92, 39.8], [-8.82, 2.62, 39.8], [-8.82, 2.62, 37.43], [-7.18, 0.92, 37.43], [-7.18, 0.92, 35.07], [-8.82, 2.62, 35.07], [-8.82, 2.62, 32.71], [-7.18, 0.92, 32.71], [-7.18, 0.92, 30.35], [-8.82, 2.62, 30.35], [-8.82, 2.61, 27.97], [-7.18, 0.91, 27.97], [-7.07, 0.94, 25.66], [-8.75, 2.59, 25.63], [-2.28, 2.62, 46.8], [-3.91, 4.32, 46.8], [-0.64, 0.92, 44.5], [-2.28, 2.62, 44.52], [-2.28, 2.62, 42.16], [-3.91, 0.92, 42.16], [-0.64, 0.92, 39.8], [-2.28, 2.62, 39.8], [-2.28, 2.62, 37.43], [-0.64, 0.92, 37.43], [-0.64, 0.92, 35.07], [-2.28, 2.62, 35.07], [-2.28, 2.62, 32.71], [-0.64, 0.92, 32.71], [-0.64, 0.92, 30.35], [-2.28, 2.62, 30.35], [-2.27, 2.65, 28.01], [-0.65, 0.91, 27.97], [-0.76, 0.94, 25.66], [-2.34, 2.63, 25.77], [-2.28, 6.02, 46.8], [-3.91, 0.92, 46.8], [-0.64, 4.32, 44.5], [-2.28, -0.78, 44.52], [-2.28, -0.78, 42.16], [-3.91, 4.32, 42.16], [-0.64, 4.32, 39.8], [-2.28, -0.78, 39.8], [-2.28, -0.78, 37.43], [-0.64, 4.32, 37.43], [-0.64, 4.32, 35.07], [-2.28, -0.78, 35.07], [-2.28, -0.78, 32.71], [-0.64, 4.32, 32.71], [-0.64, 4.32, 30.35], [-2.28, -0.78, 30.35], [-2.27, 5.99, 28.01], [-0.63, 4.33, 28.0], [-0.59, 4.32, 25.62], [-2.26, 5.99, 25.65]], "largest_force_eV_per_A": 0.047}, "run_times": ["structure search with the learned potential PET-MAD and D3 (195 atoms): 176 s on 16 vCPUs (Intel Xeon).", "r²SCAN+rVV10 potentials and edges of a bulk crystal in our DFT code (5 atoms): 6 s on 16 vCPUs (AMD EPYC).", "HSE06 band edges of a bulk crystal in our DFT code (5 atoms): 7 s on 16 vCPUs (AMD EPYC).", "r²SCAN+rVV10 potentials and edges of a bulk crystal in our DFT code (2 atoms): 7 s on 16 vCPUs (AMD EPYC).", "HSE06 band edges of a bulk crystal in our DFT code (2 atoms): 9 s on 16 vCPUs (AMD EPYC).", "r²SCAN+rVV10 relaxation of a slab in our DFT code, 3 runs (120 to 195 atoms): 1,254 to 4,322 s each on 16 vCPUs (AMD EPYC).", "r²SCAN+rVV10 single point of a slab in our DFT code, 2 runs (120 to 195 atoms): 211 to 1,013 s each on 16 vCPUs (AMD EPYC).", "r²SCAN+rVV10 relaxation of a slab in our DFT code (75 atoms): 42 s on 16 vCPUs (AMD EPYC).", "r²SCAN+rVV10 single point of a slab in our DFT code (75 atoms): 17 s on 16 vCPUs (AMD EPYC)."]}